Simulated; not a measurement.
{"material": "P4mm BaTiO₃(110) on P2₁/m HfS₃(001)", "family": "junctions of semiconductors and insulators", "design": {"substrate": "HfS3", "film": "BaTiO3", "fit": 1}, "method": "One abrupt interface between two stoichiometric slabs in vacuum, at 0 K, with the film strained to the substrate. Indices are on the axes of each space group's standard setting. Each crystal was relaxed beforehand in r²SCAN+rVV10 in VASP. The learned potential PET-MAD ranked its faces and endings, and with D3 chose the arrangement, and but for magnetic metals and some other magnets set the film's thinning and inner displacements and each slab's far face, which DFT holds as they are. r²SCAN+rVV10 in our DFT code (PAW, 480 eV, dipole correction) relaxed up to 6 Å on each side of the interface, and the same atoms of each slab alone, for up to three pairs of endings. The values are those of the pair with the highest work of separation less the cost of its two cuts, which is the potential's less what the bare slabs gain in DFT. Band edges are those of the unstrained bulk crystals in HSE06, plus any spin–orbit shift from r²SCAN in VASP, lined up by the atoms' potentials in each slab's middle, and followed to the interface along any field there.", "check_against_measurements": {"summary": "The valence offsets were compared with published measurements on 103 pairs, whatever face was measured, and the conduction offsets on 40, many of them derived from measured gaps. They were 0.91 and 0.93 eV off (root mean square). Half of the valence offsets were within 0.38 eV, but 19 missed by over 1 eV, and the worst by 3.9 eV. Sorted afterwards, those with a face that is said to be made neutral by a partly filled plane, or with a warning of a field, did no better than predicting no change, and those with a gap of over 6 eV were about 1.2 eV off. The work and the dipole are unchecked. About a fifth of the library was added after this comparison: most of its magnets, ordered alloys and semimetals, every crystal of over 24 atoms, and those with Pr, Nd or a noble gas.", "properties": {"valence offset": {"bar": "missed, with a mean error in a change of 0.92 eV, against a bar of 0.35 and 1.76 for predicting no change", "least_change_taken_as_resolved": "0.95 eV"}, "conduction offset": {"bar": "missed, with a mean error in a change of 0.70 eV, against a bar of 0.35 and 1.42 for predicting no change", "least_change_taken_as_resolved": "0.95 eV"}}}, "known_limit": "An outer plane is only partly filled on BaTiO₃(110) (which keeps O of a plane of O₂). Such a face's bare levels may be far from a real surface's, and so may the line-up where the crystals hardly bond. The comparison with measurements didn't count these among its partly filled polar planes.", "warnings": ["Nothing tests whether the two crystals would react, or whether this interface could be grown. Other faces, endings or oxygen contents can give very different values."], "caution": "Some of these results are doubtful; see the notes after them.", "substrate": {"formula": "HfS3", "space_group": "P2_1/m", "lattice_lengths_A": [5.096, 3.591, 8.996], "face": "(001)", "cells_in_the_ending": 1, "outer_planes_before_relaxing": "S₂, Hf at 1.6 Å, S at 2.5 Å", "hse06_gap_eV": 1.94, "r2scan_rvv10_gap_without_spin_orbit_coupling_eV": 1.41, "spin_orbit_coupling_included": true, "bare_ionisation_energy_eV": 6.55, "bare_electron_affinity_eV": 4.61}, "film": {"formula": "BaTiO3", "space_group": "P4mm", "lattice_lengths_A": [3.976, 3.976, 4.038], "face": "(110)", "cells_in_the_ending": 1, "outer_planes_before_relaxing": "O, BaTiO at 1.4 Å, O₂ at 2.8 Å", "note": "The lattice lengths are the unstrained crystal's, and the bare levels the strained film's.", "hse06_gap_eV": 3.28, "r2scan_rvv10_gap_without_spin_orbit_coupling_eV": 2.21, "spin_orbit_coupling_included": true, "bare_ionisation_energy_eV": 6.81, "bare_electron_affinity_eV": 3.53}, "fit": "3 cells of BaTiO₃(110) on 4 of HfS₃(001), with [1-11] along [010], in 73.2 Å² and 201 atoms; the film is strained by +4.4% and +2.9% in the plane and −0.6% along its normal", "values": {"valence_offset_eV": -0.15, "conduction_offset_eV": 1.2, "work_of_separation_J_per_m2": 0.33, "shortest_distance_across_A": 2.91, "interface_dipole_eV": 0.12, "alignment": "between types I and II, as the two valence edges are nearly level"}, "standard_errors": {}, "definitions": {"valence_offset_eV": "The film's valence edge less the substrate's.", "conduction_offset_eV": "The film's conduction edge less the substrate's.", "work_of_separation_J_per_m2": "The energy to part the interface into two relaxed slabs, with the film still strained.", "shortest_distance_across_A": "The shortest distance between an atom of the substrate and one of the film.", "interface_dipole_eV": "How far joining raises the film's levels against the substrate's, from where a common vacuum level puts them."}, "search": ["the learned potential PET-MAD, with D3's dispersion, relaxed 32 placings, and has a work of separation of 0.47 J/m² for this one", "HfS₃ ends, before relaxing and in one cell of its face, in S₂, Hf at 1.6 Å, S at 2.5 Å", "BaTiO₃ ends, before relaxing and in one cell of its face, in O, BaTiO at 1.4 Å, O₂ at 2.8 Å"], "other_endings": [], "bonding": "shortest distance across 2.91 Å (O–S, the film's atom first); contacts within 1.17 times their covalent radii and 0.7 Å of both atoms' shortest: Ba–S 2.7 per nm² at 3.52–3.59 Å", "structure": {"cell_A": [[7.182, 0.0, 0.0], [0.0, 10.191, 0.0], [0.0, 0.0, 60.48]], "symbols": "S S Hf S S Hf S S S S Hf S S Hf S S S S Hf S S Hf S S S S Hf S S Hf S S S S Hf S S Hf S S S S Hf S S Hf S S S S Hf S S Hf S S S S Hf S S Hf S S S S Hf S S Hf S S S S Hf S S Hf S S S S Hf S S Hf S S S S Hf S S Hf S S O Ba Ti O O O Ba Ti O O O Ba Ti O O O Ba Ti O O O Ba Ti O O O Ba Ti O O O Ba Ti O O O Ba Ti O O O Ba Ti O O O Ba Ti O O O Ba Ti O O O Ba Ti O O O Ba Ti O O O Ba Ti O O O Ba Ti O O O Ba Ti O O O Ba Ti O O O Ba Ti O O O Ba Ti O O O Ba Ti O O O Ba Ti O O", "substrate_atoms": 96, "positions_from_the_learned_potential_A": [[0.9, 4.94, 7.7], [0.89, 1.92, 7.71], [2.69, 0.88, 9.26], [2.69, 3.43, 10.16], [0.9, 0.87, 11.1], [0.9, 3.42, 12.0], [2.69, 2.38, 13.55], [2.69, 4.45, 13.56], [0.9, 1.02, 16.61], [0.9, 3.1, 16.62], [2.69, 2.05, 18.17], [2.69, 4.6, 19.07], [0.9, 2.05, 20.02], [0.9, 4.6, 20.92], [2.69, 3.56, 22.47], [2.69, 0.54, 22.48], [0.9, 2.2, 25.52], [0.9, 4.28, 25.54], [2.69, 3.23, 27.08], [2.68, 0.68, 27.98], [0.9, 3.23, 28.93], [0.89, 0.68, 29.81], [2.7, 4.78, 31.42], [2.66, 1.75, 31.33], [0.9, 10.03, 7.7], [0.89, 7.01, 7.71], [2.69, 5.97, 9.26], [2.69, 8.52, 10.16], [0.9, 5.97, 11.1], [0.9, 8.52, 12.0], [2.69, 7.48, 13.55], [2.69, 9.55, 13.56], [0.9, 6.12, 16.61], [0.9, 8.19, 16.62], [2.69, 7.15, 18.17], [2.69, 9.7, 19.07], [0.9, 7.15, 20.02], [0.9, 9.7, 20.92], [2.69, 8.65, 22.47], [2.69, 5.63, 22.48], [0.9, 7.3, 25.52], [0.9, 9.37, 25.54], [2.69, 8.33, 27.08], [2.72, 5.78, 28.0], [0.9, 8.33, 28.94], [0.9, 5.78, 29.81], [2.7, 9.88, 31.48], [2.71, 6.85, 31.4], [4.49, 4.94, 7.7], [4.48, 1.92, 7.71], [6.28, 0.88, 9.26], [6.28, 3.43, 10.16], [4.49, 0.87, 11.1], [4.49, 3.42, 12.0], [6.28, 2.38, 13.55], [6.28, 4.45, 13.56], [4.49, 1.02, 16.61], [4.49, 3.1, 16.62], [6.28, 2.05, 18.17], [6.28, 4.6, 19.07], [4.49, 2.05, 20.02], [4.49, 4.6, 20.92], [6.28, 3.56, 22.47], [6.28, 0.54, 22.48], [4.49, 2.2, 25.52], [4.49, 4.28, 25.54], [6.28, 3.23, 27.08], [6.28, 0.68, 27.97], [4.49, 3.24, 28.94], [4.47, 0.68, 29.81], [6.32, 4.73, 31.39], [6.25, 1.74, 31.3], [4.49, 10.03, 7.7], [4.48, 7.01, 7.71], [6.28, 5.97, 9.26], [6.28, 8.52, 10.16], [4.49, 5.97, 11.1], [4.49, 8.52, 12.0], [6.28, 7.48, 13.55], [6.28, 9.55, 13.56], [4.49, 6.12, 16.61], [4.49, 8.19, 16.62], [6.28, 7.15, 18.17], [6.28, 9.7, 19.07], [4.49, 7.15, 20.02], [4.49, 9.7, 20.92], [6.28, 8.65, 22.47], [6.28, 5.63, 22.48], [4.49, 7.3, 25.52], [4.49, 9.37, 25.54], [6.28, 8.33, 27.08], [6.29, 5.78, 27.99], [4.49, 8.32, 28.94], [4.52, 5.78, 29.85], [6.28, 9.85, 31.35], [6.34, 6.8, 31.39], [0.79, 0.9, 52.78], [5.64, 0.1, 51.76], [1.86, 0.31, 51.55], [3.23, 1.61, 51.61], [3.33, 9.25, 50.37], [0.87, 0.84, 50.14], [0.83, 8.61, 48.83], [6.77, 1.95, 48.91], [0.76, 3.36, 48.91], [0.87, 0.83, 47.45], [3.26, 9.33, 47.5], [5.6, 0.13, 46.08], [1.97, 0.24, 46.08], [3.18, 1.64, 46.08], [3.26, 9.33, 44.66], [0.87, 0.83, 44.71], [0.81, 8.63, 43.28], [6.76, 1.94, 43.28], [0.79, 3.34, 43.28], [0.87, 0.83, 41.86], [3.26, 9.33, 41.91], [5.6, 0.13, 40.49], [1.97, 0.24, 40.49], [3.18, 1.64, 40.49], [3.16, 9.32, 39.11], [0.84, 0.88, 39.16], [0.79, 8.59, 37.77], [6.78, 1.97, 37.66], [0.81, 3.33, 37.64], [0.54, 0.7, 36.53], [3.2, 9.19, 36.31], [5.02, 0.51, 34.38], [1.3, 0.18, 34.96], [2.69, 1.32, 34.98], [0.3, 1.11, 33.86], [3.18, 4.29, 52.78], [0.86, 3.49, 51.76], [4.26, 3.7, 51.55], [5.63, 5.01, 51.61], [5.73, 2.46, 50.37], [3.26, 4.24, 50.14], [3.23, 1.82, 48.83], [1.98, 5.34, 48.91], [3.15, 6.76, 48.91], [3.26, 4.23, 47.45], [5.65, 2.53, 47.5], [0.81, 3.53, 46.08], [4.36, 3.64, 46.08], [5.58, 5.04, 46.08], [5.66, 2.53, 44.66], [3.26, 4.23, 44.71], [3.2, 1.83, 43.28], [1.97, 5.34, 43.28], [3.18, 6.74, 43.28], [3.26, 4.23, 41.86], [5.65, 2.53, 41.91], [0.81, 3.53, 40.49], [4.36, 3.64, 40.49], [5.58, 5.04, 40.49], [5.66, 2.58, 39.03], [3.29, 4.19, 39.1], [3.15, 1.81, 37.64], [1.96, 5.34, 37.63], [3.18, 6.71, 37.71], [3.28, 4.38, 36.1], [5.68, 2.67, 36.19], [1.38, 3.4, 34.31], [4.77, 3.92, 35.1], [5.77, 5.47, 34.81], [4.24, 3.21, 33.65], [5.58, 7.69, 52.78], [3.25, 6.89, 51.76], [6.65, 7.1, 51.55], [0.84, 8.41, 51.61], [0.94, 5.86, 50.37], [5.65, 7.64, 50.14], [5.62, 5.22, 48.83], [4.38, 8.74, 48.91], [5.55, 10.15, 48.91], [5.66, 7.63, 47.45], [0.87, 5.93, 47.5], [3.2, 6.93, 46.08], [6.76, 7.04, 46.08], [0.79, 8.44, 46.08], [0.87, 5.93, 44.66], [5.65, 7.63, 44.71], [5.6, 5.23, 43.28], [4.36, 8.74, 43.28], [5.58, 10.14, 43.28], [5.66, 7.63, 41.86], [0.87, 5.93, 41.91], [3.2, 6.93, 40.49], [6.76, 7.04, 40.49], [0.79, 8.44, 40.49], [0.83, 5.92, 39.05], [5.65, 7.65, 39.18], [5.65, 5.31, 37.77], [4.32, 8.79, 37.67], [5.38, 0.07, 37.74], [5.64, 7.72, 36.51], [0.95, 5.92, 36.27], [3.03, 7.05, 34.89], [6.38, 7.32, 34.91], [0.76, 8.46, 34.79], [5.21, 8.11, 33.91]], "relaxed_positions_A": [[0.9, 4.94, 7.7], [0.89, 1.92, 7.71], [2.69, 0.88, 9.26], [2.69, 3.43, 10.16], [0.9, 0.87, 11.1], [0.9, 3.42, 12.0], [2.69, 2.38, 13.55], [2.69, 4.45, 13.56], [0.9, 1.02, 16.61], [0.9, 3.1, 16.62], [2.69, 2.05, 18.17], [2.69, 4.6, 19.07], [0.9, 2.05, 20.02], [0.9, 4.6, 20.92], [2.69, 3.56, 22.47], [2.69, 0.54, 22.48], [0.9, 2.2, 25.52], [0.9, 4.28, 25.54], [2.69, 3.23, 27.08], [2.68, 0.68, 27.98], [0.9, 3.23, 28.94], [0.88, 0.68, 29.84], [2.69, 4.78, 31.49], [2.66, 1.78, 31.34], [0.9, 10.03, 7.7], [0.89, 7.01, 7.71], [2.69, 5.97, 9.26], [2.69, 8.52, 10.16], [0.9, 5.97, 11.1], [0.9, 8.52, 12.0], [2.69, 7.48, 13.55], [2.69, 9.55, 13.56], [0.9, 6.12, 16.61], [0.9, 8.19, 16.62], [2.69, 7.15, 18.17], [2.69, 9.7, 19.07], [0.9, 7.15, 20.02], [0.9, 9.7, 20.92], [2.69, 8.65, 22.47], [2.69, 5.63, 22.48], [0.9, 7.3, 25.52], [0.9, 9.37, 25.54], [2.69, 8.33, 27.08], [2.71, 5.78, 28.01], [0.9, 8.33, 28.94], [0.9, 5.78, 29.84], [2.69, 9.9, 31.5], [2.7, 6.87, 31.38], [4.49, 4.94, 7.7], [4.48, 1.92, 7.71], [6.28, 0.88, 9.26], [6.28, 3.43, 10.16], [4.49, 0.87, 11.1], [4.49, 3.42, 12.0], [6.28, 2.38, 13.55], [6.28, 4.45, 13.56], [4.49, 1.02, 16.61], [4.49, 3.1, 16.62], [6.28, 2.05, 18.17], [6.28, 4.6, 19.07], [4.49, 2.05, 20.02], [4.49, 4.6, 20.92], [6.28, 3.56, 22.47], [6.28, 0.54, 22.48], [4.49, 2.2, 25.52], [4.49, 4.28, 25.54], [6.28, 3.23, 27.08], [6.28, 0.68, 27.98], [4.49, 3.24, 28.94], [4.48, 0.69, 29.84], [6.3, 4.76, 31.45], [6.26, 1.76, 31.3], [4.49, 10.03, 7.7], [4.48, 7.01, 7.71], [6.28, 5.97, 9.26], [6.28, 8.52, 10.16], [4.49, 5.97, 11.1], [4.49, 8.52, 12.0], [6.28, 7.48, 13.55], [6.28, 9.55, 13.56], [4.49, 6.12, 16.61], [4.49, 8.19, 16.62], [6.28, 7.15, 18.17], [6.28, 9.7, 19.07], [4.49, 7.15, 20.02], [4.49, 9.7, 20.92], [6.28, 8.65, 22.47], [6.28, 5.63, 22.48], [4.49, 7.3, 25.52], [4.49, 9.37, 25.54], [6.28, 8.33, 27.08], [6.28, 5.78, 27.99], [4.49, 8.32, 28.95], [4.51, 5.78, 29.87], [6.27, 9.88, 31.41], [6.33, 6.84, 31.36], [0.76, 0.93, 52.79], [5.62, 0.13, 51.77], [1.84, 0.34, 51.57], [3.21, 1.65, 51.62], [3.3, 9.29, 50.38], [0.84, 0.87, 50.15], [0.81, 8.64, 48.84], [6.74, 1.98, 48.92], [0.73, 3.39, 48.92], [0.84, 0.86, 47.47], [3.23, 9.36, 47.51], [5.57, 0.16, 46.09], [1.94, 0.28, 46.09], [3.16, 1.68, 46.09], [3.24, 9.36, 44.67], [0.84, 0.86, 44.72], [0.78, 8.66, 43.29], [6.73, 1.97, 43.3], [0.76, 3.37, 43.3], [0.84, 0.86, 41.88], [3.23, 9.36, 41.92], [5.57, 0.16, 40.5], [1.94, 0.28, 40.5], [3.16, 1.68, 40.5], [3.15, 9.36, 39.1], [0.8, 0.91, 39.14], [0.78, 8.61, 37.77], [6.8, 1.95, 37.72], [0.82, 3.33, 37.63], [0.53, 0.73, 36.48], [3.21, 9.19, 36.32], [5.12, 0.45, 34.65], [1.36, 0.18, 34.95], [2.73, 1.34, 35.01], [0.35, 1.06, 33.83], [3.16, 4.33, 52.79], [0.83, 3.53, 51.77], [4.23, 3.73, 51.57], [5.6, 5.04, 51.62], [5.7, 2.49, 50.38], [3.23, 4.27, 50.15], [3.2, 1.85, 48.84], [1.96, 5.37, 48.92], [3.13, 6.79, 48.92], [3.24, 4.26, 47.47], [5.63, 2.56, 47.51], [0.78, 3.56, 46.09], [4.34, 3.67, 46.09], [5.55, 5.07, 46.09], [5.63, 2.56, 44.67], [3.23, 4.26, 44.72], [3.18, 1.86, 43.29], [1.94, 5.37, 43.3], [3.16, 6.77, 43.3], [3.24, 4.26, 41.88], [5.63, 2.56, 41.92], [0.78, 3.56, 40.5], [4.34, 3.67, 40.5], [5.55, 5.07, 40.5], [5.64, 2.6, 39.04], [3.26, 4.22, 39.09], [3.17, 1.83, 37.66], [1.96, 5.35, 37.67], [3.17, 6.73, 37.72], [3.25, 4.37, 36.04], [5.72, 2.71, 36.22], [1.09, 3.43, 34.69], [4.78, 3.88, 35.08], [5.81, 5.42, 34.81], [4.51, 3.06, 33.62], [5.55, 7.72, 52.79], [3.22, 6.92, 51.77], [6.62, 7.13, 51.57], [0.81, 8.44, 51.62], [0.91, 5.89, 50.38], [5.63, 7.67, 50.15], [5.59, 5.25, 48.84], [4.35, 8.77, 48.92], [5.52, 10.18, 48.92], [5.63, 7.66, 47.47], [0.84, 5.96, 47.51], [3.18, 6.96, 46.09], [6.73, 7.07, 46.09], [0.76, 8.47, 46.09], [0.84, 5.96, 44.67], [5.63, 7.66, 44.72], [5.57, 5.26, 43.29], [4.34, 8.77, 43.3], [5.55, 10.17, 43.3], [5.63, 7.66, 41.88], [0.84, 5.96, 41.92], [3.18, 6.96, 40.5], [6.73, 7.07, 40.5], [0.76, 8.47, 40.5], [0.82, 5.94, 39.05], [5.62, 7.69, 39.17], [5.63, 5.31, 37.78], [4.32, 8.8, 37.7], [5.39, 0.09, 37.72], [5.64, 7.72, 36.51], [0.94, 5.91, 36.28], [3.06, 7.02, 34.95], [6.42, 7.29, 34.94], [0.79, 8.43, 34.82], [5.26, 8.05, 33.9]], "largest_force_eV_per_A": 0.061}, "notes_on_the_results": {"warnings": ["In the slab of BaTiO₃, the elements' potentials have shifted from the bulk's by amounts that differ by 0.70 eV, and their mean places its edges.", "The joined cell has rearranged, moving an atom of O in BaTiO₃ by 1.8 Å, and another search could end elsewhere."]}, "run_times": ["structure search with the learned potential PET-MAD and D3 (201 atoms): 435 s on 16 vCPUs (AMD EPYC).", "r²SCAN+rVV10 potentials and edges of a bulk crystal in our DFT code, 2 runs (5 to 8 atoms): 7 s each on 16 vCPUs (Intel Xeon).", "HSE06 band edges of a bulk crystal in our DFT code, 2 runs (5 to 8 atoms): 13 to 14 s each on 16 vCPUs (Intel Xeon).", "r²SCAN+rVV10 relaxation of a slab in our DFT code, 3 runs (96 to 201 atoms): 64 to 2,050 s each on 16 vCPUs (AMD EPYC).", "r²SCAN+rVV10 single point of a slab in our DFT code, 3 runs (96 to 201 atoms): 58 to 406 s each on 16 vCPUs (AMD EPYC, Intel Xeon)."]}